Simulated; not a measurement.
{"series": "Adsorption of GaMe3 on monoclinic HfO₂(-111)", "what_changes": "how the surface is ended", "about": "These values are gathered from the members' own records, and the series may have further members that aren't given here. A pair of members is compared in the methods that have both. The methods disagree on it if two put it in opposite orders, each by more than any stated margin, and it's otherwise too close to tell if one is within that margin. Signs are counted likewise. A percentage is null where the mean size is within the margin. Agreement between methods doesn't show that they're right.", "quantities": [{"quantity": "adsorption energy, in eV", "methods_and_checks": ["Plane-wave PAW DFT, with one adsorbate in a periodic slab's cell. A learned potential proposed the poses, r²SCAN+rVV10 relaxed the best, and the other functionals took its lowest structure, which they relaxed again on metals and left as it was elsewhere, so another form may be lower in them. Each value is for the lowest structure found in which the adsorbate stays whole, counted from the clean slab and the free adsorbate, and is negative for binding. A member that reacted in every start, or in effect in its lowest structure, is missing. Reactions weren't searched for and no barrier was calculated, so a member with no remark on a lower product may be only metastable too. Members can also differ in their cell, as each one's coverage shows, and unlike surfaces in their slab's thickness and in how fully they're ended."], "members": [{"member": "bare monoclinic HfO₂(-111)", "note": "0.8 per nm²; Ga bonded to the surface's O at 1.94 Å; its class is unchecked against measurements", "r²SCAN+rVV10": -1.6, "rev-vdW-DF2": -1.21, "RPBE-D3": -1.09, "HSE06-D3": -1.68, "ωB97M-V": -1.62}, {"member": "chlorinated monoclinic HfO₂(-111), with 2.3 terminal Cl and 6.9 bridging Cl per nm²", "note": "0.8 per nm²; Ga partly bonded to the surface's Cl at 2.81 Å; its class is unchecked against measurements", "r²SCAN+rVV10": -0.51, "rev-vdW-DF2": -0.44, "RPBE-D3": -0.45, "HSE06-D3": -0.62, "ωB97M-V": -0.56}, {"member": "fluorinated monoclinic HfO₂(-111), with 18.3 F per nm²", "note": "0.8 per nm²; C bonded to the surface's Hf at 2.56 Å, with 3 Hf–O and 4 Hf–F bonds of the slab opened; counted from a metastable form of the clean slab; its class is unchecked against measurements", "r²SCAN+rVV10": -0.83, "rev-vdW-DF2": -0.76, "RPBE-D3": -1.01, "HSE06-D3": -0.97, "ωB97M-V": -0.87}, {"member": "hydroxylated monoclinic HfO₂(-111), with 2.3 terminal OH and 2.3 bridging OH per nm²", "note": "0.8 per nm²; Ga bonded to the surface's O at 2.07 Å; its class is unchecked against measurements", "r²SCAN+rVV10": -1.34, "rev-vdW-DF2": -0.99, "RPBE-D3": -0.95, "HSE06-D3": -1.36, "ωB97M-V": -1.35}, {"member": "hydroxylated monoclinic HfO₂(-111), with 2.3 terminal OH, 2.3 bridging OH and 2.3 H₂O per nm²", "note": "0.8 per nm²; Ga bonded to the surface's O at 2.06 Å, with 1 O–H bond of the slab opened; its class is unchecked against measurements", "r²SCAN+rVV10": -1.1, "rev-vdW-DF2": -0.78, "RPBE-D3": -0.75, "HSE06-D3": -1.11, "ωB97M-V": -1.07}], "agreement": {"margin": 0.05, "all methods": {"on_each_member's_sign": {"agree": 5, "disagree": 0}, "on_each_pair's_order": {"agree": 8, "disagree": 2}}, "rev-vdW-DF2 against r²SCAN+rVV10": {"on_each_member's_sign": {"agree": 5, "disagree": 0}, "on_each_pair's_order": {"agree": 9, "disagree": 0, "too_close_to_tell": 1}, "mean_difference": 0.24, "mean_absolute_difference_as_percent_of_the_mean_size": 22.3, "mean_absolute_difference_in_changes_between_members_as_percent_of_their_mean_size": 34.2}, "RPBE-D3 against r²SCAN+rVV10": {"on_each_member's_sign": {"agree": 5, "disagree": 0}, "on_each_pair's_order": {"agree": 8, "disagree": 2}, "mean_difference": 0.226, "mean_absolute_difference_as_percent_of_the_mean_size": 27.7, "mean_absolute_difference_in_changes_between_members_as_percent_of_their_mean_size": 63.6}, "HSE06-D3 against r²SCAN+rVV10": {"on_each_member's_sign": {"agree": 5, "disagree": 0}, "on_each_pair's_order": {"agree": 10, "disagree": 0}, "mean_difference": -0.072, "mean_absolute_difference_as_percent_of_the_mean_size": 6.7, "mean_absolute_difference_in_changes_between_members_as_percent_of_their_mean_size": 13.0}, "ωB97M-V against r²SCAN+rVV10": {"on_each_member's_sign": {"agree": 5, "disagree": 0}, "on_each_pair's_order": {"agree": 10, "disagree": 0}, "mean_difference": -0.018, "mean_absolute_difference_as_percent_of_the_mean_size": 2.8, "mean_absolute_difference_in_changes_between_members_as_percent_of_their_mean_size": 7.1}}}]}